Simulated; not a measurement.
{"series": "Mo vacancy at the dislocations of Mo", "what_changes": "the dislocation", "about": "These values are gathered from the members' own records, and the series may have further members that aren't given here. A pair of members is compared in the methods that have both. The methods disagree on it if two put it in opposite orders, each by more than any stated margin, and it's otherwise too close to tell if one is within that margin. Signs are counted likewise. A percentage is null where the mean size is within the margin. Agreement between methods doesn't show that they're right.", "quantities": [{"quantity": "the binding energy at the best place found, in eV (positive for attraction)", "methods_and_checks": ["Plane-wave PAW DFT, on periodic arrays of dislocations 1 to 4 nm apart. PBEsol relaxed the structures, or RPBE those of Fe, Co and Ni, and the other methods are single points. This kind of calculation narrowly missed its check against measurements. r²SCAN gave 9 of 13 bindings within a factor of 1.5 (median error 18%), while H in Al, N in Fe, O in Ta and Ag in Al were 36 to 70% too weak. Differences between like cases had 13 of 16 signs right, but a median error of 53%, where 50% was allowed. That covers only the hosts Al, Fe, Ni, Cu, Ag, Ta and W."], "members": [{"member": "1/2⟨111⟩ edge dislocation", "PBEsol": 2.09, "r²SCAN": 2.14, "RPBE": 1.92}, {"member": "1/2⟨111⟩ screw dislocation", "PBEsol": 0.86, "r²SCAN": 1.01, "RPBE": 0.88}, {"member": "1/2⟨111⟩ 71° mixed dislocation", "PBEsol": 2.0, "r²SCAN": 2.05, "RPBE": 1.86}, {"member": "⟨100⟩ edge dislocation", "PBEsol": 2.52, "r²SCAN": 2.52, "RPBE": 2.3}], "agreement": {"margin": 0.03, "all methods": {"on_each_member's_sign": {"agree": 4, "disagree": 0}, "on_each_pair's_order": {"agree": 6, "disagree": 0}}, "r²SCAN against PBEsol": {"on_each_member's_sign": {"agree": 4, "disagree": 0}, "on_each_pair's_order": {"agree": 6, "disagree": 0}, "mean_difference": 0.0625, "mean_absolute_difference_as_percent_of_the_mean_size": 3.3, "mean_absolute_difference_in_changes_between_members_as_percent_of_their_mean_size": 8.9}, "RPBE against PBEsol": {"on_each_member's_sign": {"agree": 4, "disagree": 0}, "on_each_pair's_order": {"agree": 6, "disagree": 0}, "mean_difference": -0.128, "mean_absolute_difference_as_percent_of_the_mean_size": 7.4, "mean_absolute_difference_in_changes_between_members_as_percent_of_their_mean_size": 14.8}}}]}